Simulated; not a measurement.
{"what": "One Ar atom of 25 eV hits α-quartz SiO₂(0001) with 9.7 geminal silanols per nm², after adding 5.6 HCl per nm², along the normal, as an ion from a plasma would", "aimed_at": "point 1 of an evenly scattered sequence", "series": "Other records change one of the energy, the projectile, the angle, the aim and the surface.", "method": "Born–Oppenheimer dynamics on r²SCAN forces from plane-wave PAW DFT in VASP, at a cutoff of 400 eV, with the PAW files Si_GW, O_GW_new, H_GW, Cl_h and Ar_GW, the Γ point, Gaussian smearing of 0.08 eV and no dipole correction. Our script moved the atoms by velocity Verlet, with a varying time step. The slab was relaxed in r²SCAN, to forces of 0.04 eV/Å, and starts at rest, with no thermal or zero-point motion. The Ar arrives as a neutral atom with 25 eV far from the surface, and stands for an ion that has been neutralised on its way in. The atoms at the slab's back are on weak springs, with friction and a mass of at least 16 daltons, so that they take up the shock as a deep solid would. Atoms over 4.8 Å to the side of the first contact have a weaker friction, which takes up what would have spread sideways, unless the projectile has touched them or they're off their sites. Spin-polarised states are tried as atoms come loose. They're also tried every 70 steps while a bond is broken. From 229 fs on, up to 32 more trials come every four steps while a recoil of B, C, N, O, S, Se, Mo or W that has been torn from its bonds has no moment, or has come back with a high spin (when a lower one is tried), and up to 20 of them every ten steps while a bond is broken and there's no spin. A torn recoil counts as loose. If a trial's state is lower, and the atom or group that gains the moment is loose, that gets the difference back as motion, having been pulled back by too high a state. Otherwise the difference is lost. Whatever comes clear of the slab is taken out of the cell, and its energy is corrected for the rest of its way by calculating it and the slab apart. The run ends 60 fs after the last atom had 1 eV or was on its way out, or at a limit of time or steps. It goes on for up to 510 fs after the hardest collision while a halogen, or a projectile heavier than He, is driven in and most of the energy is potential, since it may then rebound. If a bond has changed, an atom other than H is over 2 Å from its place, or the slab has gained or lost an atom, it's then relaxed with its back held, which is a sudden quench.", "surface": "The slab was cut from the bulk crystal, with five planes of Si. Its lowest layers are held at the bulk's places, and their cut bonds are capped with OH. Its top was annealed with the learned potential PET-MAD-S 1.6, and r²SCAN+rVV10 then chose among several forms. The modified layer is the lowest of 10,174 structures that a search on learned potentials tried, of which r²SCAN+rVV10 in our DFT code relaxed and ranked the best. It needn't be the form that a plasma leaves. The cell is Si₃₅Cl₈O₈₄H₃₆, over 144 Å², and 13.4 Å thick. Here only 49 atoms count as its back, and the rest are free. Before the impact, as judged by distance, 2 of the cell's 8 Cl atoms are already bonded to the host (as 2 SiCl), and these molecules or ions lie loose on it: 3 HCl, 3 Cl and 2 H₃O.", "known_errors": "This is one trajectory, and no yield or mean. The first collision changes smoothly with the aim and the energy, but what leaves and what damage stays can change wholly with a shift of a few tenths of an Å, as a real surface's vibrations would bring. The surface is undamaged, where one under a plasma is soon disordered. The electrons stay in their ground state, so an ion's neutralisation energy and any heating of the electrons are left out. Along the part of its path that lies no more than 1 Å outside the slab, Lindhard and Scharff's formula puts the projectile's loss to them at 2.7 eV (11% of its energy), which is only a rough guide for so slow an atom, and ignores the slab's gap, which should lessen it. The usual cells' sizes and frictions were tested with the learned potential NEP89 and a ZBL repulsion, on 780 impacts of Ar at 25 to 75 eV on 13 surfaces, against cells of about 800 to 1,500 atoms, which for the amorphous ones were wider but no deeper. The projectile's fate was the same in 97%, and the energy that it kept differed by a mean 0.4% of the impact's. Where either cell lost an atom off its top, both lost as many in about 70%. The counts of broken bonds differed by 28% of their mean. This sort of impact hasn't been checked against measurements.", "doubts": ["Some of these results are doubtful; see the notes after them."], "depths": "Depths count down from the host's top, which is the highest atom of its own elements in the slab at rest, outside any loose molecule, and are negative above that. Bonds are judged by distance.", "first_atoms_near_the_line_of_flight_in_r²SCAN": [{"atom": "Cl", "depth_Å": -2.62, "off_the_line_by_Å": 1.41, "bonded_to": "1 H", "its_shortest_bond_Å": 1.31, "Bader_charge_e": -0.4}, {"atom": "H", "depth_Å": -2.7, "off_the_line_by_Å": 1.92, "bonded_to": "1 Cl", "its_shortest_bond_Å": 1.31, "Bader_charge_e": 0.39}, {"atom": "H", "depth_Å": -0.68, "off_the_line_by_Å": 0.32, "bonded_to": "1 O", "its_shortest_bond_Å": 0.98, "Bader_charge_e": 0.7}, {"atom": "O", "depth_Å": 0.11, "off_the_line_by_Å": 0.32, "bonded_to": "1 Si and 1 H", "its_shortest_bond_Å": 0.98, "Bader_charge_e": -1.5}], "outcome_in_r²SCAN": "The Ar is reflected, and keeps 1.26 eV (5.0% of its energy). Knocked off the top: HCl (loose before the impact). Once relaxed, atoms of the slab that have moved by over 1 Å: 4 Cl and 9 H (the deepest began 0.4 Å beneath the host's top), of which 3 took a like atom's place (3 with no change of bonds, as when a group turns). The furthest move is 2.08 Å. Bonds between its remaining atoms that are broken: 1 Cl–H. New ones: 1 Cl–H (1.35 Å).", "the_trajectory_in_r²SCAN": {"fs": 539, "steps": 400, "the_projectile's_greatest_depth_Å": -0.2, "its_closest_approaches_Å": {"Cl": 1.96, "H": 1.7, "O": 1.99, "Si": 2.11}, "what_came_clear": [{"what": "HCl (loose before the impact)", "through": "the top", "clear_after_fs": 387, "from_depths_Å": [-2.6, -2.7], "kinetic_energy_far_away_eV": 0.43, "degrees_from_the_normal": 51, "cost_of_the_rest_of_its_way_when_taken_out_eV": 0.02, "kinetic_energy_of_spinning_and_vibrating_then_eV": 0.12}, {"what": "Ar", "through": "the top", "clear_after_fs": 468, "kinetic_energy_far_away_eV": 1.26, "degrees_from_the_normal": 21, "turned_by_degrees": 159, "cost_of_the_rest_of_its_way_when_taken_out_eV": 0.01}], "greatest_kinetic_energy_of_one_of_the_slab's_atoms_eV": {"Si": {"in_the_trajectory": 0.76, "from_a_head-on_collision_of_two_free_atoms": 24.24}, "O": {"in_the_trajectory": 2.29, "from_a_head-on_collision_of_two_free_atoms": 20.42}, "H": {"in_the_trajectory": 0.55, "from_a_head-on_collision_of_two_free_atoms": 2.4}, "Cl": {"in_the_trajectory": 7.68, "from_a_head-on_collision_of_two_free_atoms": 24.91}}, "where_the_energy_is_at_the_end_eV": {"the_motion_of_all_that_left": 1.82, "the_motion_of_all_that_stayed": 3.23, "potential_energy": 4.1, "taken_up_by_friction": 16.61, "lost_by_the_total's_error": -0.76}, "some_steps": {"columns": ["fs", "the projectile's depth, Å", "its kinetic energy, eV", "its nearest atom, Å", "the slab's kinetic energy, eV", "the potential energy, eV"], "rows": [[1.2, -6.02, 25.0, "Cl 3.67", 0.0, 0.0], [7.1, -5.37, 24.87, "Cl 3.09", 0.0, 0.11], [13.0, -4.72, 24.07, "Cl 2.54", 0.01, 0.88], [19.0, -4.09, 20.89, "Cl 2.10", 0.34, 3.72], [24.1, -3.62, 17.08, "Cl 1.96", 2.1, 5.79], [26.7, -3.39, 16.03, "Cl 2.00", 3.78, 5.13], [34.0, -2.83, 16.23, "H 2.43", 7.29, 1.37], [41.3, -2.28, 16.19, "H 2.27", 7.82, 0.86], [86.8, -0.31, 4.76, "O 2.07", 10.64, 8.7], [234.8, -1.78, 0.96, "H 2.50", 8.7, 9.3], [341.4, -3.65, 1.15, "Cl 3.43", 6.8, 6.91], [467.9, -6.36, 1.27, "Cl 4.09", 4.17, 4.82], [508.1, null, null, null, 3.5, 4.47]]}}, "the_hardest_collision": {"about": "The step with the greatest force on the projectile, before anything had left. Its potential energy counts from the slab at rest and the projectile far away, and is a single point in each method on r²SCAN's structures.", "fs": 24.1, "depth_Å": -3.62, "nearest_atom": "Cl", "distance_Å": 1.96, "r²SCAN_force_eV_per_Å": 17.3, "the_projectile's_kinetic_energy_eV": 17.08, "potential_energy_eV": {"r²SCAN": 5.79, "r²SCAN+rVV10": 5.71, "PBEsol": 5.35, "RPBE": 5.89}, "the_methods'_spread": "0.54 eV, which is 2% of the impact's energy"}, "afterwards": {"about": "The slab was relaxed in r²SCAN to forces of 0.04 eV/Å, which can leave a few tenths of an eV of strain. The lasting energy is that of this slab, and of each atom or group that was taken out, relaxed and at rest, over the untouched slab's and the free projectile's. The other methods' are single points on r²SCAN's structures.", "lasting_energy_eV (negative is downhill)": {"r²SCAN": 0.46, "r²SCAN+rVV10": 0.69, "PBEsol": 0.51, "RPBE": -0.11}, "methods_on_its_sign": "too near zero to tell", "starting_places_with_no_like_atom_within_1_Å": "5 Cl and 7 H", "the_furthest_moves_of_over_1_Å": ["H from 2.76 -2.90 0.99 to 3.72 -2.37 2.76", "Cl from 4.88 1.79 2.61 to 4.35 2.14 4.51", "H from 5.05 1.20 0.71 to 6.57 1.01 -0.40", "Cl from 3.43 -3.65 1.81 to 2.41 -2.45 2.74", "H from 2.80 3.04 -0.25 to 4.09 3.14 0.71", "Cl from -5.69 -1.59 1.92 to -7.06 -2.14 2.56", "H from -0.05 -5.05 -0.27 to 1.03 -3.91 -0.15", "H from 0.77 1.60 -0.32 to 2.00 2.56 -0.42", "H from -0.16 -0.28 0.68 to 0.46 0.96 -0.04", "H from 1.14 -3.18 -0.36 to 1.87 -2.20 0.54"]}, "starting_structure": {"about": "36 atoms at and beneath the first contact, relaxed in r²SCAN. All places are in Cartesian Å, with x and y from the aim, and z from the host's top. The line of flight crosses x = y = 0 at z = 5.91.", "cell": [[6.439, 11.153, 0.0], [-12.878, 0.0, 0.0], [0.0, 0.0, 27.4]], "r²SCAN_gap_on_these_k-points_eV": 5.69, "atoms": ["Cl -3.43 1.61 2.89", "H -1.92 0.00 2.70", "Cl -1.04 -0.95 2.62", "H 2.76 -2.90 0.99", "H -4.12 1.53 0.87", "H -0.16 -0.28 0.68", "Cl -0.77 4.28 0.55", "H -3.71 -1.15 0.31", "O -4.38 1.64 -0.08", "O 0.32 0.07 -0.11", "H 5.01 -0.51 -0.23", "H 2.80 3.04 -0.25", "H -0.05 -5.05 -0.27", "O 0.90 -4.75 -0.28", "O 3.77 3.26 -0.29", "H 0.77 1.60 -0.32", "O 1.56 -2.27 -0.33", "O -3.12 -0.71 -0.34", "H 1.14 -3.18 -0.36", "O 1.16 2.44 -0.70", "Si -3.64 0.60 -1.11", "Si 1.04 -0.98 -1.14", "Si 0.21 3.67 -1.14", "O -1.43 -3.20 -1.65", "O 2.33 -0.21 -1.75", "O -2.34 1.31 -1.77", "O -0.89 3.40 -2.30", "O 0.07 -1.26 -2.41", "O 3.78 1.80 -2.50", "Si -0.98 -2.36 -2.96", "Si -1.90 2.31 -2.95", "Si 2.70 0.72 -3.02", "O 1.40 1.45 -3.63", "O -2.26 -1.67 -3.64", "O -1.17 1.51 -4.15", "Si 0.29 1.27 -4.79"]}, "notes_on_the_results": {"doubts": ["The total energy rose by up to 0.76 eV (3% of the impact's energy).", "The run reached its limit of steps at 539 fs, while an atom was still fast or loose or might rebound, so more might yet have happened."]}, "run_times": ["r²SCAN relaxation in VASP, 2 runs (163 atoms): 2,064 to 3,649 s each on 32 vCPUs (AMD EPYC).", "single points of a free atom or molecule in VASP, in several spin states (r²SCAN), 2 runs (1 to 2 atoms): 32 to 106 s each on 16 vCPUs (AMD EPYC).", "a leg of a r²SCAN trajectory in VASP, 4 runs (164 atoms): 696 to 7,334 s each on 32 vCPUs (AMD EPYC).", "single points in VASP (r²SCAN, r²SCAN+rVV10, PBEsol, RPBE), 3 runs (161 to 164 atoms): 302 to 415 s each on 32 vCPUs (AMD EPYC, Intel Xeon).", "single points of a free atom or molecule in VASP, in several spin states (r²SCAN, r²SCAN+rVV10, PBEsol, RPBE), 2 runs (1 to 2 atoms): 54 to 95 s each on 16 vCPUs (AMD EPYC).", "r²SCAN relaxation in VASP, after an impact, 2 runs (161 atoms): 826 to 4,577 s each on 32 vCPUs (AMD EPYC).", "r²SCAN relaxation in VASP, after an impact (2 atoms): 42 s on 4 vCPUs (Intel Xeon).", "r²SCAN single point in VASP, with Bader's charges by critic2 (163 atoms): 293 s on 32 vCPUs (AMD EPYC)."]}